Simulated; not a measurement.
{"material": "P3₁21 Se(10-10) on R-3m Sb₂Te₃(0001)", "family": "junctions of semiconductors and insulators", "design": {"substrate": "Sb2Te3", "film": "Se", "fit": 1}, "method": "One abrupt interface between two stoichiometric slabs in vacuum, at 0 K, with the film strained to the substrate. Indices are on the axes of each space group's standard setting. Each crystal was relaxed beforehand in r²SCAN+rVV10 in VASP. The learned potential PET-MAD ranked its faces and endings, and with D3 chose the arrangement, and but for magnetic metals and some other magnets set the film's thinning and inner displacements and each slab's far face, which DFT holds as they are. r²SCAN+rVV10 in our DFT code (PAW, 480 eV, dipole correction) relaxed up to 6 Å on each side of the interface, and the same atoms of each slab alone, for up to three pairs of endings. The values are those of the pair with the highest work of separation less the cost of its two cuts, which is the potential's less what the bare slabs gain in DFT. Band edges are those of the unstrained bulk crystals in HSE06, plus any spin–orbit shift, lined up by the atoms' potentials in each slab's middle, and followed to the interface along any field there. The spin–orbit shifts of Sb₂Te₃ are HSE06's own, on that build. They're how far the whole zone's edges move, against the mean potential, when the coupling is turned on. The spin–orbit shifts of Se are from r²SCAN in VASP.", "check_against_measurements": {"summary": "The valence offsets were compared with published measurements on 103 pairs, whatever face was measured, and the conduction offsets on 40, many of them derived from measured gaps. They were 0.91 and 0.93 eV off (root mean square). Half of the valence offsets were within 0.38 eV, but 19 missed by over 1 eV, and the worst by 3.9 eV. Sorted afterwards, those with a face that is said to be made neutral by a partly filled plane, or with a warning of a field, did no better than predicting no change, and those with a gap of over 6 eV were about 1.2 eV off. The work and the dipole are unchecked. About a fifth of the library was added after this comparison: most of its magnets, ordered alloys and semimetals, every crystal of over 24 atoms, and those with Pr, Nd or a noble gas.", "properties": {"valence offset": {"bar": "missed, with a mean error in a change of 0.92 eV, against a bar of 0.35 and 1.76 for predicting no change", "least_change_taken_as_resolved": "0.95 eV"}, "conduction offset": {"bar": "missed, with a mean error in a change of 0.70 eV, against a bar of 0.35 and 1.42 for predicting no change", "least_change_taken_as_resolved": "0.95 eV"}}}, "known_limit": "Our DFT code often warns that a k-mesh, which is shifted off Γ, lacks the crystal's symmetry. For 107 bulk crystals with that warning, the HSE06 gaps were within 0.1 eV of VASP's. Its effect on the slabs is untested.", "warnings": ["Nothing tests how far the two crystals would react in time, or whether this interface could be grown. Other faces, endings or oxygen contents can give very different values."], "caution": "Some of these results are doubtful; see the notes after them.", "substrate": {"formula": "Sb2Te3", "space_group": "R-3m", "lattice_lengths_A": [4.282, 4.282, 31.137], "face": "(0001)", "cells_in_the_ending": 1, "outer_planes_before_relaxing": "Te, Sb at 1.7 Å", "on_the_relaxed_bare_face": "each element's outermost atom lies at a depth of 0.0 Å for Te and 1.7 Å for Sb", "hse06_gap_eV": null, "r2scan_rvv10_gap_without_spin_orbit_coupling_eV": 0.32, "spin_orbit_coupling_included": true, "bare_ionisation_energy_eV": null, "bare_electron_affinity_eV": null}, "film": {"formula": "Se", "space_group": "P3_121", "lattice_lengths_A": [4.312, 4.312, 5.031], "face": "(10-10)", "cells_in_the_ending": 1, "outer_planes_before_relaxing": "Se, Se at 0.9 Å, Se at 1.7 Å", "note": "The lattice lengths are the unstrained crystal's, and the bare levels the strained film's.", "hse06_gap_eV": 1.58, "r2scan_rvv10_gap_without_spin_orbit_coupling_eV": 1.09, "spin_orbit_coupling_included": true, "bare_ionisation_energy_eV": 5.4, "bare_electron_affinity_eV": 3.82}, "fit": "3 cells of Se(10-10) on 4 of Sb₂Te₃(0001), with [1-210] along [1-210], in 63.5 Å² and 114 atoms; the film is strained by −0.7% and −1.7% in the plane and +1.9% along its normal", "values": {"valence_offset_eV": null, "conduction_offset_eV": null, "work_of_separation_J_per_m2": 0.24, "shortest_distance_across_A": 3.37, "interface_dipole_eV": 0.06, "alignment": null}, "standard_errors": {}, "definitions": {"valence_offset_eV": "The film's valence edge less the substrate's.", "conduction_offset_eV": "The film's conduction edge less the substrate's.", "work_of_separation_J_per_m2": "The energy to part the interface into two relaxed slabs, with the film still strained.", "shortest_distance_across_A": "The shortest distance between an atom of the substrate and one of the film.", "interface_dipole_eV": "How far joining raises the film's levels against the substrate's, from where a common vacuum level puts them."}, "search": ["the learned potential PET-MAD, with D3's dispersion, relaxed 32 placings, and has a work of separation of 0.26 J/m² for this one", "Sb₂Te₃ ends, before relaxing and in one cell of its face, in Te, Sb at 1.7 Å", "Se ends, before relaxing and in one cell of its face, in Se, Se at 0.9 Å, Se at 1.7 Å", "Se is chiral, and the search may have laid it in either hand"], "other_endings": [], "bonding": "shortest distance across 3.37 Å (Se–Te, the film's atom first); contacts within 1.17 times their covalent radii and 0.7 Å of both atoms' shortest: none", "structure": {"cell_A": [[4.282, 0.0, 0.0], [0.0, 14.834, 0.0], [0.0, 0.0, 67.2]], "symbols": "Te Sb Te Sb Te Te Sb Te Sb Te Te Sb Te Sb Te Te Sb Te Sb Te Te Sb Te Sb Te Te Sb Te Sb Te Te Sb Te Sb Te Te Sb Te Sb Te Te Sb Te Sb Te Te Sb Te Sb Te Te Sb Te Sb Te Te Sb Te Sb Te Se Se Se Se Se Se Se Se Se Se Se Se Se Se Se Se Se Se Se Se Se Se Se Se Se Se Se Se Se Se Se Se Se Se Se Se Se Se Se Se Se Se Se Se Se Se Se Se Se Se Se Se Se Se", "substrate_atoms": 60, "positions_from_the_learned_potential_A": [[0.0, 0.0, 7.52], [2.15, 1.24, 9.22], [0.0, 2.47, 11.19], [2.14, 3.71, 13.16], [2.14, 1.24, 14.86], [0.0, 2.47, 17.89], [0.0, 0.0, 19.59], [2.14, 1.24, 21.56], [4.28, 2.47, 23.53], [2.14, 3.71, 25.24], [2.14, 1.24, 28.26], [0.0, 2.47, 29.97], [0.0, 14.82, 31.95], [2.15, 1.24, 33.9], [0.02, 2.53, 35.57], [2.15, 3.71, 7.52], [0.0, 4.95, 9.22], [2.14, 6.18, 11.19], [4.28, 7.42, 13.16], [4.28, 4.94, 14.86], [2.14, 6.18, 17.89], [2.14, 3.71, 19.59], [4.28, 4.94, 21.56], [2.14, 6.18, 23.53], [4.28, 7.42, 25.24], [0.0, 4.94, 28.26], [2.14, 6.18, 29.97], [2.12, 3.7, 31.91], [4.27, 4.96, 33.87], [2.09, 6.15, 35.58], [0.0, 7.42, 7.52], [2.15, 8.66, 9.22], [0.0, 9.89, 11.19], [2.14, 11.13, 13.16], [2.14, 8.65, 14.86], [0.0, 9.89, 17.89], [0.0, 7.42, 19.59], [2.14, 8.65, 21.56], [4.28, 9.89, 23.53], [2.14, 11.13, 25.24], [2.14, 8.65, 28.26], [0.0, 9.89, 29.97], [0.01, 7.43, 31.91], [2.13, 8.64, 33.92], [0.02, 9.84, 35.63], [2.15, 11.13, 7.52], [0.0, 12.36, 9.22], [2.14, 13.6, 11.19], [4.28, 14.83, 13.16], [4.28, 12.36, 14.86], [2.14, 13.6, 17.89], [2.14, 11.13, 19.59], [4.28, 12.36, 21.56], [2.14, 13.6, 23.53], [4.28, 14.83, 25.24], [0.0, 12.36, 28.26], [2.14, 13.6, 29.97], [2.14, 11.13, 31.95], [0.0, 12.35, 33.94], [2.14, 13.62, 35.63], [1.55, 0.36, 59.68], [0.12, 13.51, 58.87], [1.56, 11.88, 57.95], [3.72, 0.23, 55.73], [2.27, 13.4, 54.88], [3.76, 11.75, 54.01], [1.62, 0.22, 51.93], [0.13, 13.4, 51.08], [1.62, 11.75, 50.2], [3.76, 0.22, 48.13], [2.27, 13.4, 47.27], [3.76, 11.75, 46.4], [1.62, 0.22, 44.32], [0.16, 13.38, 43.49], [1.63, 11.73, 42.61], [3.61, 0.04, 40.56], [2.11, 13.31, 39.61], [3.52, 11.74, 38.55], [1.55, 10.25, 59.68], [0.12, 8.57, 58.87], [1.56, 6.93, 57.95], [3.72, 10.12, 55.73], [2.27, 8.45, 54.88], [3.76, 6.81, 54.01], [1.62, 10.11, 51.93], [0.13, 8.45, 51.08], [1.62, 6.81, 50.2], [3.76, 10.11, 48.13], [2.27, 8.45, 47.27], [3.76, 6.81, 46.4], [1.62, 10.11, 44.32], [0.16, 8.46, 43.4], [1.61, 6.79, 42.59], [3.87, 10.07, 40.19], [2.48, 8.34, 39.37], [3.98, 6.65, 38.67], [1.55, 5.31, 59.68], [0.12, 3.63, 58.87], [1.56, 1.99, 57.95], [3.72, 5.18, 55.73], [2.27, 3.51, 54.88], [3.76, 1.86, 54.01], [1.62, 5.16, 51.93], [0.13, 3.51, 51.08], [1.62, 1.86, 50.2], [3.76, 5.16, 48.13], [2.27, 3.51, 47.27], [3.76, 1.86, 46.4], [1.62, 5.16, 44.32], [0.13, 3.52, 43.47], [1.56, 1.85, 42.59], [3.83, 5.01, 40.37], [2.39, 3.38, 39.4], [3.78, 1.6, 38.77]], "relaxed_positions_A": [[0.0, 0.0, 7.52], [2.15, 1.24, 9.22], [0.0, 2.47, 11.19], [2.14, 3.71, 13.16], [2.14, 1.24, 14.86], [0.0, 2.47, 17.89], [0.0, 0.0, 19.59], [2.14, 1.24, 21.56], [4.28, 2.47, 23.53], [2.14, 3.71, 25.24], [2.14, 1.24, 28.26], [0.0, 2.47, 29.97], [0.0, 14.83, 31.97], [2.16, 1.24, 33.92], [0.02, 2.54, 35.58], [2.15, 3.71, 7.52], [0.0, 4.95, 9.22], [2.14, 6.18, 11.19], [4.28, 7.42, 13.16], [4.28, 4.94, 14.86], [2.14, 6.18, 17.89], [2.14, 3.71, 19.59], [4.28, 4.94, 21.56], [2.14, 6.18, 23.53], [4.28, 7.42, 25.24], [0.0, 4.94, 28.26], [2.14, 6.18, 29.97], [2.12, 3.7, 31.92], [4.27, 4.96, 33.88], [2.09, 6.16, 35.59], [0.0, 7.42, 7.52], [2.15, 8.66, 9.22], [0.0, 9.89, 11.19], [2.14, 11.13, 13.16], [2.14, 8.65, 14.86], [0.0, 9.89, 17.89], [0.0, 7.42, 19.59], [2.14, 8.65, 21.56], [4.28, 9.89, 23.53], [2.14, 11.13, 25.24], [2.14, 8.65, 28.26], [0.0, 9.89, 29.97], [0.01, 7.44, 31.92], [2.13, 8.64, 33.93], [0.02, 9.85, 35.65], [2.15, 11.13, 7.52], [0.0, 12.36, 9.22], [2.14, 13.6, 11.19], [4.28, 14.83, 13.16], [4.28, 12.36, 14.86], [2.14, 13.6, 17.89], [2.14, 11.13, 19.59], [4.28, 12.36, 21.56], [2.14, 13.6, 23.53], [4.28, 14.83, 25.24], [0.0, 12.36, 28.26], [2.14, 13.6, 29.97], [2.14, 11.14, 31.96], [0.0, 12.35, 33.96], [2.14, 13.63, 35.65], [1.56, 0.34, 59.63], [0.13, 13.5, 58.83], [1.58, 11.86, 57.91], [3.74, 0.21, 55.68], [2.29, 13.38, 54.83], [3.77, 11.73, 53.96], [1.63, 0.2, 51.89], [0.15, 13.38, 51.03], [1.63, 11.73, 50.16], [3.77, 0.2, 48.08], [2.29, 13.38, 47.23], [3.77, 11.73, 46.36], [1.63, 0.2, 44.28], [0.16, 13.36, 43.45], [1.64, 11.72, 42.56], [3.63, 0.05, 40.58], [2.13, 13.31, 39.64], [3.54, 11.73, 38.57], [1.56, 10.23, 59.63], [0.13, 8.55, 58.83], [1.58, 6.91, 57.91], [3.74, 10.1, 55.68], [2.29, 8.44, 54.83], [3.77, 6.79, 53.96], [1.63, 10.09, 51.89], [0.15, 8.44, 51.03], [1.63, 6.79, 50.16], [3.77, 10.09, 48.08], [2.29, 8.44, 47.23], [3.77, 6.79, 46.36], [1.63, 10.09, 44.28], [0.16, 8.44, 43.37], [1.63, 6.77, 42.54], [3.85, 10.08, 40.25], [2.45, 8.34, 39.43], [3.95, 6.65, 38.7], [1.56, 5.29, 59.63], [0.13, 3.61, 58.83], [1.58, 1.97, 57.91], [3.74, 5.16, 55.68], [2.29, 3.49, 54.83], [3.77, 1.84, 53.96], [1.63, 5.15, 51.89], [0.15, 3.49, 51.03], [1.63, 1.84, 50.16], [3.77, 5.15, 48.08], [2.29, 3.49, 47.23], [3.77, 1.84, 46.36], [1.63, 5.15, 44.28], [0.13, 3.5, 43.44], [1.58, 1.84, 42.54], [3.83, 5.02, 40.41], [2.37, 3.38, 39.47], [3.78, 1.61, 38.78]], "largest_force_eV_per_A": 0.035}, "notes_on_the_results": {"warnings": ["Over the whole zone, and with spin–orbit coupling, HSE06 leaves Sb₂Te₃ next to no gap, so it has no band edges to line up."], "why_null": "Values of hse06_gap_eV, bare_ionisation_energy_eV, bare_electron_affinity_eV, valence_offset_eV, conduction_offset_eV and alignment that aren't known to be sound are left out."}, "run_times": ["structure search with the learned potential PET-MAD and D3 (114 atoms): 187 s on 16 vCPUs (AMD EPYC).", "r²SCAN+rVV10 potentials and edges of a bulk crystal in our DFT code, 2 runs (3 to 5 atoms): 5 to 14 s each on 16 vCPUs (AMD EPYC, Intel Xeon).", "HSE06 band edges of a bulk crystal in our DFT code, 2 runs (3 to 5 atoms): 10 to 12 s each on 16 vCPUs (AMD EPYC).", "r²SCAN+rVV10 relaxation of a slab in our DFT code, 3 runs (54 to 114 atoms): 59 to 371 s each on 16 vCPUs (Intel Xeon).", "r²SCAN+rVV10 single point of a slab in our DFT code, 3 runs (54 to 114 atoms): 74 to 213 s each on 16 vCPUs (AMD EPYC, Intel Xeon).", "HSE06 band edges of Sb₂Te₃, at listed points and over the zone, in our DFT code (5 atoms): 10 s on 16 vCPUs (AMD EPYC).", "HSE06 band edges of Sb₂Te₃ over the zone, without and with spin–orbit coupling, each started from r²SCAN, in our DFT code (5 atoms): 398 s on 16 vCPUs (Intel Xeon).", "HSE06 band edges of Se, at listed points and over the zone, in our DFT code (3 atoms): 19 s on 16 vCPUs (AMD EPYC)."]}